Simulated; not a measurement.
{"material": "Fm-3m YSe(100) on F-43m CdS(100)", "family": "metals on semiconductors and insulators", "design": {"substrate": "CdS F-43m", "film": "YSe", "fit": 1}, "method": "One abrupt interface between two stoichiometric slabs in vacuum, at 0 K, with the film strained to the substrate. Indices are on the axes of each space group's standard setting. Each crystal was relaxed beforehand in r²SCAN+rVV10 in VASP. The learned potential PET-MAD ranked its faces and endings, and with D3 chose the arrangement, and but for magnetic metals and some other magnets set the film's thinning and inner displacements and each slab's far face, which DFT holds as they are. r²SCAN+rVV10 in our DFT code (PAW, 480 eV, dipole correction) relaxed up to 6 Å on each side of the interface, and the same atoms of each slab alone, for up to three pairs of endings. The values are those of the pair with the highest work of separation less the cost of its two cuts, which is the potential's less what the bare slabs gain in DFT. Band edges are those of the unstrained bulk crystals in HSE06, plus any spin–orbit shift from r²SCAN in VASP, lined up by the atoms' potentials in each slab's middle, and followed to the interface along any field there.", "check_against_measurements": {"summary": "The barriers were compared with published measurements on 249 pairs, whatever face was measured and with a pair's two barriers related by its measured gap, and were 0.45 eV off for electrons and 0.53 for holes (root mean square), with the largest misses on wide gaps. Their differences between two substrates under one metal beat predicting none, though for electrons only narrowly without the gaps of over 5 eV, but those between two metals on one substrate didn't: they were 0.44 eV off against 0.38, though 70% of those measured at 0.2 eV or more had the right sign. The works were compared with those of 62 pairs, mostly from liquid drops on ceramics or glass and then raised by 28% (the median by which the solid metals' calculated surface energies exceed their liquids' measured surface tensions), and were 0.76 J/m² too high on average, most of all on nitrides, SiC and diamond, and their differences were worse than predicting none (1.04 against 0.54 J/m²). The dipole is unchecked. Where two metals' barriers were calculated to differ by 0.65 eV or more, the measured difference was typically a third of that, so a ranking of metals is the calculation's, and may not hold in real contacts. The 25 electron barriers that were calculated at 0.6 eV or less, with 1.5 eV or more for holes, were 0.5 eV too low on average. About a fifth of the library was added after this comparison: most of its magnets, ordered alloys and semimetals, every crystal of over 24 atoms, and those with Pr, Nd or a noble gas. Eleven electron barriers with those metals, seven of them Cr's, were then 0.77 eV off, or 0.43 without Cr on BN, which was 2.2 eV too low. Three more were stopped unfinished.", "properties": {"electron barrier": {"bar": "missed, with an error in a change of substrate of 0.63 eV, against a bar of 0.40 and 1.31 for predicting no change", "least_change_taken_as_resolved": "0.65 eV"}, "hole barrier": {"bar": "missed, with an error in a change of substrate of 0.80 eV, against a bar of 0.40 and 1.71 for predicting no change", "least_change_taken_as_resolved": "0.8 eV"}}, "failed": {"a barrier's change between two metals on one substrate": "an error of 0.44 eV, against a bar of 0.40 and 0.38 for predicting no change", "work of separation": "an error in a change of 1.04 J/m², against a bar of 0.45 and 0.54 for predicting no change"}}, "known_limit": "Against measurements of liquid metals on crystals with a gap, this method's works of separation did worse than predicting no change. They are those of ideal, clean faces, and can be many times the measured ones, above all on diamond, SiC and nitrides. Our DFT code often warns that a k-mesh, which is shifted off Γ, lacks the crystal's symmetry. For 107 bulk crystals with that warning, the HSE06 gaps were within 0.1 eV of VASP's. Its effect on the slabs is untested.", "warnings": ["Nothing tests how far the two crystals would react in time, or whether this interface could be grown. Other faces, endings or oxygen contents can give very different values."], "caution": "Some of these results are doubtful; see the notes after them.", "substrate": {"formula": "CdS", "space_group": "F-43m", "lattice_lengths_A": [5.862, 5.862, 5.862], "face": "(100)", "cells_in_the_ending": 2, "outer_planes_before_relaxing": "Cd, S₂ at 1.5 Å, Cd₂ at 2.9 Å", "on_the_relaxed_bare_face": "each element's outermost atom lies at a depth of 0.0 Å for Cd and 0.2 Å for S", "hse06_gap_eV": 2.11, "r2scan_rvv10_gap_without_spin_orbit_coupling_eV": 1.5, "spin_orbit_coupling_included": true, "bare_ionisation_energy_eV": 6.21, "bare_electron_affinity_eV": 4.1}, "film": {"formula": "YSe", "space_group": "Fm-3m", "lattice_lengths_A": [5.742, 5.742, 5.742], "face": "(100)", "cells_in_the_ending": 1, "outer_planes_before_relaxing": "YSe, YSe at 2.9 Å", "on_the_relaxed_bare_face": "each element's outermost atom lies at a depth of 0.0 Å for Se and 0.4 Å for Y", "note": "The lattice lengths are the unstrained crystal's, and the bare levels the strained film's.", "bare_work_function_eV": 2.6}, "fit": "2 cells of YSe(100) on 2 of CdS(100), with [010] along [001], in 34.4 Å² and 52 atoms; the film is strained by +2.1% and +2.1% in the plane and −0.3% along its normal", "values": {"electron_barrier_eV": -0.53, "hole_barrier_eV": 2.64, "work_of_separation_J_per_m2": 1.11, "shortest_distance_across_A": 2.83, "interface_dipole_eV": -0.98}, "standard_errors": {"electron_barrier_eV": 0.53, "hole_barrier_eV": 0.53, "interface_dipole_eV": 0.53}, "definitions": {"electron_barrier_eV": "The substrate's conduction edge less the Fermi level.", "hole_barrier_eV": "The Fermi level less the substrate's valence edge.", "work_of_separation_J_per_m2": "The energy to part the interface into two relaxed slabs, with the film still strained.", "shortest_distance_across_A": "The shortest distance between an atom of the substrate and one of the film.", "interface_dipole_eV": "How far joining raises the film's levels against the substrate's, from where a common vacuum level puts them.", "standard_errors": "Rough allowances for tied endings, a field in a slab, charge in r²SCAN's bands or a semimetal's gap on the k-mesh. They aren't statistical, and leave out the method's own error."}, "search": ["the learned potential PET-MAD, with D3's dispersion, relaxed 32 placings of 2 pairs of endings, and has a work of separation of 1.19 J/m² for this one", "CdS(100) is made neutral by a partly filled outer plane, and ends, before relaxing and in 2 cells of its face, in Cd, S₂ at 1.5 Å, Cd₂ at 2.9 Å", "YSe ends, before relaxing and in one cell of its face, in YSe, YSe at 2.9 Å"], "other_endings": ["in the same DFT with CdS ending in S, Cd₂ at 1.5 Å, S₂ at 2.9 Å, which ranks 0.04 J/m² behind: electron barrier 0.67 eV, hole barrier 1.44 eV, dipole −3.79 eV and work of separation 1.37 J/m², with a bare ionisation energy of 7.82 eV for CdS and Y–S nearest across (its joined cell's furthest atom, of Y, moved 0.88 Å)"], "bonding": "shortest distance across 2.83 Å (Y–S, the film's atom first); contacts within 1.17 times their covalent radii and 0.7 Å of both atoms' shortest: Y–S 5.8 per nm² at 2.83 Å, Se–Cd 5.8 per nm² at 3.05–3.06 Å, Y–Cd 5.8 per nm² at 3.27 Å", "structure": {"cell_A": [[4.145, 4.145, 0.0], [-4.145, 4.145, 0.0], [0.0, 0.0, 50.4]], "symbols": "Cd S S Cd Cd S S Cd Cd S S Cd Cd S S Cd Cd S S Cd Cd S S Cd Cd S S Cd Cd S S Cd Y Se Y Se Y Se Y Se Y Se Y Se Y Se Y Se Y Se Y Se", "substrate_atoms": 32, "positions_from_the_learned_potential_A": [[0.0, 8.28, 7.64], [1.82, 4.14, 7.84], [-1.82, 4.14, 7.84], [-2.07, 6.21, 9.33], [2.07, 6.22, 9.33], [0.0, 2.06, 10.82], [-0.0, 6.23, 10.82], [-0.0, 0.0, 12.27], [-0.0, 4.15, 12.27], [2.07, 4.15, 13.73], [-2.07, 4.15, 13.73], [-2.07, 6.22, 15.2], [-2.07, 2.07, 15.2], [-0.0, 2.07, 16.66], [-0.0, 6.22, 16.66], [-4.15, 4.15, 18.13], [0.0, 4.15, 18.13], [2.07, 4.15, 19.59], [-2.07, 4.15, 19.59], [2.07, 2.07, 21.06], [-2.07, 2.07, 21.06], [-0.0, 2.07, 22.53], [-0.0, 6.22, 22.53], [-4.15, 4.15, 23.99], [0.0, 4.15, 23.99], [2.06, 4.14, 25.5], [-2.06, 4.14, 25.5], [-2.07, 6.21, 26.91], [2.07, 6.21, 26.9], [-0.0, 1.79, 28.44], [0.0, 6.5, 28.44], [0.02, 4.15, 28.73], [0.0, 2.09, 42.39], [-2.07, 4.16, 42.76], [-2.07, 4.16, 39.81], [0.0, 2.09, 39.68], [0.0, 2.1, 36.9], [-2.07, 4.17, 36.9], [-2.06, 4.15, 34.04], [-0.0, 2.07, 34.06], [-0.01, 1.99, 31.26], [-2.03, 4.15, 31.13], [0.0, 6.24, 42.39], [2.08, 4.16, 42.76], [2.08, 4.16, 39.81], [0.0, 6.24, 39.68], [0.0, 6.24, 36.9], [2.08, 4.17, 36.9], [2.06, 4.15, 34.04], [-0.0, 6.24, 34.05], [-0.01, 6.31, 31.26], [2.02, 4.15, 31.13]], "relaxed_positions_A": [[0.0, 8.28, 7.64], [1.82, 4.14, 7.84], [-1.82, 4.14, 7.84], [-2.07, 6.21, 9.33], [2.07, 6.22, 9.33], [0.0, 2.06, 10.82], [-0.0, 6.23, 10.82], [0.0, 0.0, 12.27], [0.0, 4.15, 12.27], [2.07, 4.15, 13.73], [-2.07, 4.15, 13.73], [-2.07, 6.22, 15.2], [-2.07, 2.07, 15.2], [0.0, 2.07, 16.66], [0.0, 6.22, 16.66], [-4.15, 4.15, 18.13], [0.0, 4.15, 18.13], [2.07, 4.15, 19.59], [-2.07, 4.15, 19.59], [2.07, 2.07, 21.06], [-2.07, 2.07, 21.06], [0.0, 2.07, 22.53], [0.0, 6.22, 22.53], [-4.15, 4.15, 23.99], [0.0, 4.15, 23.99], [2.05, 4.15, 25.49], [-2.05, 4.15, 25.49], [-2.07, 6.22, 26.92], [2.07, 6.22, 26.92], [-0.0, 1.77, 28.44], [-0.0, 6.53, 28.44], [0.01, 4.15, 28.81], [-0.0, 2.08, 42.42], [-2.07, 4.15, 42.78], [-2.07, 4.15, 39.83], [-0.0, 2.08, 39.71], [-0.0, 2.08, 36.92], [-2.07, 4.15, 36.92], [-2.06, 4.15, 34.01], [-0.0, 2.07, 34.09], [-0.0, 1.98, 31.26], [-2.02, 4.15, 31.11], [-0.0, 6.22, 42.42], [2.07, 4.15, 42.78], [2.07, 4.15, 39.83], [-0.0, 6.22, 39.71], [-0.0, 6.23, 36.92], [2.07, 4.15, 36.92], [2.06, 4.15, 34.01], [-0.0, 6.23, 34.09], [-0.0, 6.32, 31.26], [2.02, 4.15, 31.11]], "largest_force_eV_per_A": 0.021}, "notes_on_the_results": {"warnings": ["CdS's bare levels, and so the dipole, are those of its partly filled plane, and may be far from a real surface's. So may the line-up, where the crystals hardly bond.", "The Fermi level has reached r²SCAN's own conduction band, whose carriers hold it back, so the barriers are less sure. The edges are read just behind the relaxed atoms.", "A negative barrier's size isn't reliable, since the edges were corrected after the charge had settled, and the k-mesh misses the band's extremum. It means that there is little or no barrier, and that the other is about the gap.", "Alone, the slab of CdS has rearranged, moving an atom of Cd by 1.2 Å, much as in the joined cell. Its bare levels are that slab's, and the work is measured against it."]}, "run_times": ["structure search with the learned potential PET-MAD and D3 (52 atoms): 109 s on 16 vCPUs (Intel Xeon).", "r²SCAN+rVV10 potentials and edges of a bulk crystal in our DFT code (2 atoms): 13 s on 16 vCPUs (Intel Xeon).", "HSE06 band edges of a bulk crystal in our DFT code (2 atoms): 7 s on 16 vCPUs (Intel Xeon).", "r²SCAN+rVV10 relaxation of a slab in our DFT code, 5 runs (20 to 52 atoms): 27 to 318 s each on 16 vCPUs (AMD EPYC, Intel Xeon).", "r²SCAN+rVV10 single point of a slab in our DFT code, 5 runs (20 to 52 atoms): 14 to 102 s each on 16 vCPUs (AMD EPYC)."]}